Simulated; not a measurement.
{"material": "P6/mmm LaCu₂(0001) on Pca2₁ HfO₂(100)", "family": "metals on semiconductors and insulators", "design": {"substrate": "HfO2 Pca2_1", "film": "LaCu2", "fit": 1}, "method": "One abrupt interface between two stoichiometric slabs in vacuum, at 0 K, with the film strained to the substrate. Indices are on the axes of each space group's standard setting. Each crystal was relaxed beforehand in r²SCAN+rVV10 in VASP. The learned potential PET-MAD ranked its faces and endings, and with D3 chose the arrangement, and but for magnetic metals and some other magnets set the film's thinning and inner displacements and each slab's far face, which DFT holds as they are. r²SCAN+rVV10 in our DFT code (PAW, 480 eV, dipole correction) relaxed up to 6 Å on each side of the interface, and the same atoms of each slab alone, for up to three pairs of endings. The values are those of the pair with the highest work of separation less the cost of its two cuts, which is the potential's less what the bare slabs gain in DFT. Band edges are those of the unstrained bulk crystals in HSE06, plus any spin–orbit shift from r²SCAN in VASP, lined up by the atoms' potentials in each slab's middle, and followed to the interface along any field there.", "check_against_measurements": {"summary": "The barriers were compared with published measurements on 249 pairs, whatever face was measured and with a pair's two barriers related by its measured gap, and were 0.45 eV off for electrons and 0.53 for holes (root mean square), with the largest misses on wide gaps. Their differences between two substrates under one metal beat predicting none, though for electrons only narrowly without the gaps of over 5 eV, but those between two metals on one substrate didn't: they were 0.44 eV off against 0.38, though 70% of those measured at 0.2 eV or more had the right sign. The works were compared with those of 62 pairs, mostly from liquid drops on ceramics or glass and then raised by 28% (the median by which the solid metals' calculated surface energies exceed their liquids' measured surface tensions), and were 0.76 J/m² too high on average, most of all on nitrides, SiC and diamond, and their differences were worse than predicting none (1.04 against 0.54 J/m²). The dipole is unchecked. Where two metals' barriers were calculated to differ by 0.65 eV or more, the measured difference was typically a third of that, so a ranking of metals is the calculation's, and may not hold in real contacts. The 25 electron barriers that were calculated at 0.6 eV or less, with 1.5 eV or more for holes, were 0.5 eV too low on average. About a fifth of the library was added after this comparison: most of its magnets, ordered alloys and semimetals, every crystal of over 24 atoms, and those with Pr, Nd or a noble gas. Eleven electron barriers with those metals, seven of them Cr's, were then 0.77 eV off, or 0.43 without Cr on BN, which was 2.2 eV too low. Three more were stopped unfinished.", "properties": {"electron barrier": {"bar": "missed, with an error in a change of substrate of 0.63 eV, against a bar of 0.40 and 1.31 for predicting no change", "least_change_taken_as_resolved": "0.65 eV"}, "hole barrier": {"bar": "missed, with an error in a change of substrate of 0.80 eV, against a bar of 0.40 and 1.71 for predicting no change", "least_change_taken_as_resolved": "0.8 eV"}}, "failed": {"a barrier's change between two metals on one substrate": "an error of 0.44 eV, against a bar of 0.40 and 0.38 for predicting no change", "work of separation": "an error in a change of 1.04 J/m², against a bar of 0.45 and 0.54 for predicting no change"}}, "known_limit": "Against measurements of liquid metals on crystals with a gap, this method's works of separation did worse than predicting no change. They are those of ideal, clean faces, and can be many times the measured ones, above all on diamond, SiC and nitrides.", "warnings": ["Nothing tests how far the two crystals would react in time, or whether this interface could be grown. Other faces, endings or oxygen contents can give very different values."], "caution": "Some of these results are doubtful; see the notes after them.", "substrate": {"formula": "HfO2", "space_group": "Pca2_1", "lattice_lengths_A": [5.223, 5.015, 5.037], "face": "(100)", "cells_in_the_ending": 1, "outer_planes_before_relaxing": "O, O at 0.5 Å, Hf at 1.1 Å, Hf at 1.4 Å (the cut goes through a plane of O₂, and leaves it partly filled, with O)", "on_the_relaxed_bare_face": "each element's outermost atom lies at a depth of 0.0 Å for O and 0.9 Å for Hf", "hse06_gap_eV": 6.04, "r2scan_rvv10_gap_without_spin_orbit_coupling_eV": 4.95, "spin_orbit_coupling_included": true, "bare_ionisation_energy_eV": 8.8, "bare_electron_affinity_eV": 2.76}, "film": {"formula": "LaCu2", "space_group": "P6/mmm", "lattice_lengths_A": [4.283, 4.283, 3.848], "face": "(0001)", "cells_in_the_ending": 1, "outer_planes_before_relaxing": "La, Cu₂ at 1.9 Å", "on_the_relaxed_bare_face": "each element's outermost atom lies at a depth of 0.0 Å for La and 1.7 Å for Cu", "note": "The lattice lengths are the unstrained crystal's, and the bare levels the strained film's.", "bare_work_function_eV": 2.83}, "fit": "5 cells of LaCu₂(0001) on 3 of HfO₂(100), with [1-100] along [011], in 75.8 Å² and 171 atoms; the film is strained by −0.4% and −4.2% in the plane and +4.0% along its normal", "values": {"electron_barrier_eV": 1.11, "hole_barrier_eV": 4.93, "work_of_separation_J_per_m2": 1.64, "shortest_distance_across_A": 2.31, "interface_dipole_eV": -1.04}, "standard_errors": {}, "definitions": {"electron_barrier_eV": "The substrate's conduction edge less the Fermi level.", "hole_barrier_eV": "The Fermi level less the substrate's valence edge.", "work_of_separation_J_per_m2": "The energy to part the interface into two relaxed slabs, with the film still strained.", "shortest_distance_across_A": "The shortest distance between an atom of the substrate and one of the film.", "interface_dipole_eV": "How far joining raises the film's levels against the substrate's, from where a common vacuum level puts them."}, "search": ["the learned potential PET-MAD, with D3's dispersion, relaxed 32 placings of 2 pairs of endings, and has a work of separation of 1.89 J/m² for this one", "HfO₂ ends, before relaxing and in one cell of its face, in O, O at 0.5 Å, Hf at 1.1 Å, Hf at 1.4 Å (the cut goes through a plane of O₂, and leaves it partly filled, with O)", "LaCu₂ ends, before relaxing and in one cell of its face, in La, Cu₂ at 1.9 Å"], "other_endings": ["in the same DFT with LaCu₂ ending in Cu₂, La at 1.9 Å, which ranks 0.74 J/m² behind: electron barrier 1.45 eV, hole barrier 4.59 eV, dipole +0.09 eV and work of separation 0.91 J/m², with a bare work function of 4.30 eV for LaCu₂ and Cu–O nearest across (its joined cell's furthest atom, of O, moved 0.47 Å)"], "bonding": "shortest distance across 2.31 Å (La–O, the film's atom first); contacts within 1.17 times their covalent radii and 0.7 Å of both atoms' shortest: La–O 9.2 per nm² at 2.31–2.71 Å", "structure": {"cell_A": [[5.015, 5.037, 0.0], [-10.029, 5.037, 0.0], [0.0, 0.0, 43.2]], "symbols": "O O Hf Hf O O O O Hf Hf O O O O Hf Hf O O O O Hf Hf O O O O Hf Hf O O O O Hf Hf O O O O Hf Hf O O O O Hf Hf O O O O Hf Hf O O O O Hf Hf O O O O Hf Hf O O O O Hf Hf O O O O Hf Hf O O O O Hf Hf O O O O Hf Hf O O O O Hf Hf O O O O Hf Hf O O O O Hf Hf O O O O Hf Hf O O O O Hf Hf O O O O Hf Hf O O Cu Cu La Cu Cu La Cu Cu La Cu Cu La Cu Cu La Cu Cu La Cu Cu La Cu Cu La Cu Cu La Cu Cu La Cu Cu La Cu Cu La Cu Cu La Cu Cu La Cu Cu La", "substrate_atoms": 126, "positions_from_the_learned_potential_A": [[-5.0, 3.82, 6.81], [-2.55, 6.16, 6.99], [-3.81, 7.57, 7.74], [-1.22, 4.99, 7.92], [-2.29, 8.47, 8.61], [-4.93, 6.32, 8.86], [-4.91, 8.83, 9.4], [-2.28, 5.88, 9.74], [-1.2, 7.55, 10.33], [-3.84, 5.01, 10.66], [-2.84, 8.31, 11.23], [-0.18, 6.3, 11.65], [-5.21, 3.77, 11.96], [-2.87, 5.73, 12.44], [-3.85, 7.56, 12.96], [-1.17, 5.04, 13.3], [-2.15, 8.25, 13.82], [-4.81, 6.3, 14.36], [-4.81, 8.82, 14.52], [-2.15, 5.73, 15.05], [-1.17, 7.56, 15.57], [-3.85, 5.04, 15.91], [-2.87, 8.25, 16.43], [-0.2, 6.3, 16.97], [-5.22, 3.78, 17.13], [-2.87, 5.73, 17.67], [-3.85, 7.56, 18.18], [-1.17, 5.04, 18.53], [-2.15, 8.25, 19.04], [-4.84, 6.3, 19.58], [-4.82, 8.82, 19.81], [-2.18, 5.77, 20.31], [-1.18, 7.55, 20.79], [-3.85, 5.04, 21.12], [-2.79, 8.35, 21.73], [-0.19, 6.31, 22.18], [-5.21, 3.8, 22.49], [-2.81, 5.83, 22.98], [-3.77, 7.52, 23.41], [-1.14, 5.04, 23.76], [-2.43, 8.56, 24.49], [-5.23, 6.68, 24.61], [-5.0, 8.85, 6.81], [-7.57, 6.16, 6.99], [1.2, 2.53, 7.74], [-6.24, 4.99, 7.92], [2.72, 3.43, 8.61], [0.08, 1.29, 8.86], [0.11, 3.79, 9.4], [-7.29, 5.88, 9.74], [-6.21, 7.55, 10.33], [-8.85, 5.01, 10.66], [2.18, 3.27, 11.23], [-5.2, 6.3, 11.65], [-5.21, 8.81, 11.96], [-7.88, 5.73, 12.44], [1.17, 2.52, 12.96], [-6.18, 5.04, 13.3], [2.87, 3.21, 13.82], [0.2, 1.26, 14.36], [0.2, 3.78, 14.52], [-7.16, 5.73, 15.05], [-6.18, 7.56, 15.57], [-8.86, 5.04, 15.91], [2.15, 3.21, 16.43], [-5.22, 6.3, 16.97], [-5.22, 8.82, 17.13], [-7.88, 5.73, 17.67], [1.17, 2.52, 18.18], [-6.18, 5.04, 18.53], [2.87, 3.21, 19.04], [0.18, 1.26, 19.59], [0.2, 3.77, 19.84], [-7.2, 5.79, 20.31], [-6.2, 7.55, 20.79], [-8.87, 5.06, 21.12], [2.28, 3.37, 21.88], [-5.16, 6.29, 22.12], [-5.15, 8.8, 22.47], [-7.85, 5.87, 22.99], [1.09, 2.45, 23.52], [-6.18, 5.09, 23.71], [2.43, 3.67, 24.58], [-0.09, 1.01, 24.66], [0.01, 3.82, 6.81], [2.46, 6.16, 6.99], [-3.81, 2.53, 7.74], [3.79, 4.99, 7.92], [-2.29, 3.43, 8.61], [0.08, 6.32, 8.86], [-4.91, 3.79, 9.4], [2.74, 5.88, 9.74], [-1.2, 2.52, 10.33], [1.18, 5.01, 10.66], [-2.84, 3.27, 11.23], [-0.18, 1.26, 11.65], [-0.19, 3.77, 11.96], [2.15, 5.73, 12.44], [-3.85, 2.52, 12.96], [3.85, 5.04, 13.3], [-2.15, 3.21, 13.82], [0.2, 6.3, 14.36], [-4.81, 3.78, 14.52], [2.87, 5.73, 15.05], [-1.17, 2.52, 15.57], [1.17, 5.04, 15.91], [-2.87, 3.21, 16.43], [-0.2, 1.26, 16.97], [-0.2, 3.78, 17.13], [2.15, 5.73, 17.67], [-3.85, 2.52, 18.18], [3.85, 5.04, 18.53], [-2.15, 3.21, 19.04], [0.19, 6.29, 19.6], [-4.82, 3.78, 19.8], [2.83, 5.76, 20.31], [-1.21, 2.52, 20.8], [1.14, 5.06, 21.15], [-2.82, 3.31, 21.75], [-0.17, 1.27, 22.13], [-0.17, 3.77, 22.52], [2.16, 5.93, 22.93], [-3.89, 2.55, 23.48], [3.69, 4.93, 23.58], [-2.43, 3.55, 24.46], [0.01, 6.37, 24.81], [2.22, 2.32, 36.39], [-0.09, 3.02, 36.39], [0.56, 0.66, 34.54], [2.22, 2.32, 32.55], [-0.1, 3.02, 32.55], [0.54, 0.64, 30.62], [2.2, 2.35, 28.66], [-0.13, 3.02, 28.66], [0.54, 0.72, 26.9], [-0.79, 5.35, 36.39], [-3.1, 6.05, 36.39], [-2.44, 3.68, 34.54], [-0.79, 5.34, 32.55], [-3.11, 6.04, 32.55], [-2.45, 3.67, 30.62], [-0.79, 5.36, 28.62], [-3.08, 6.06, 28.61], [-2.47, 3.66, 26.83], [-1.79, 1.32, 36.39], [0.91, 7.05, 36.39], [1.57, 4.69, 34.54], [-1.79, 1.31, 32.55], [0.9, 7.05, 32.55], [1.56, 4.68, 30.57], [-1.85, 1.29, 28.56], [0.87, 7.03, 28.61], [1.34, 4.68, 26.56], [-3.79, 8.37, 36.39], [3.92, 4.03, 36.39], [-5.45, 6.7, 34.54], [-3.8, 8.37, 32.55], [3.91, 4.02, 32.55], [-5.46, 6.7, 30.62], [-3.78, 8.37, 28.6], [3.88, 4.03, 28.57], [-5.44, 6.63, 26.92], [-4.8, 4.34, 36.39], [-7.11, 5.04, 36.39], [-1.44, 7.71, 34.54], [-4.8, 4.34, 32.55], [-7.12, 5.03, 32.55], [-1.46, 7.7, 30.58], [-4.79, 4.33, 28.69], [-7.12, 5.01, 28.68], [-1.35, 7.74, 26.51]], "relaxed_positions_A": [[-5.0, 3.82, 6.81], [-2.55, 6.16, 6.99], [-3.81, 7.57, 7.74], [-1.22, 4.99, 7.92], [-2.29, 8.47, 8.61], [-4.93, 6.32, 8.86], [-4.91, 8.83, 9.4], [-2.28, 5.88, 9.74], [-1.2, 7.55, 10.33], [-3.84, 5.01, 10.66], [-2.84, 8.31, 11.23], [-0.18, 6.3, 11.65], [-5.21, 3.77, 11.96], [-2.87, 5.73, 12.44], [-3.85, 7.56, 12.96], [-1.17, 5.04, 13.3], [-2.15, 8.25, 13.82], [-4.81, 6.3, 14.36], [-4.81, 8.82, 14.52], [-2.15, 5.73, 15.05], [-1.17, 7.56, 15.57], [-3.85, 5.04, 15.91], [-2.87, 8.25, 16.43], [-0.2, 6.3, 16.97], [-5.22, 3.78, 17.13], [-2.87, 5.73, 17.67], [-3.85, 7.56, 18.18], [-1.17, 5.04, 18.53], [-2.15, 8.25, 19.04], [-4.82, 6.29, 19.54], [-4.82, 8.82, 19.8], [-2.15, 5.76, 20.27], [-1.15, 7.55, 20.8], [-3.82, 5.02, 21.12], [-2.8, 8.3, 21.68], [-0.2, 6.28, 22.16], [-5.22, 3.79, 22.44], [-2.81, 5.76, 22.95], [-3.75, 7.46, 23.41], [-1.11, 5.0, 23.8], [-2.42, 8.53, 24.45], [-5.2, 6.66, 24.6], [-5.0, 8.85, 6.81], [-7.57, 6.16, 6.99], [1.2, 2.53, 7.74], [-6.24, 4.99, 7.92], [2.72, 3.43, 8.61], [0.08, 1.29, 8.86], [0.11, 3.79, 9.4], [-7.29, 5.88, 9.74], [-6.21, 7.55, 10.33], [-8.85, 5.01, 10.66], [2.18, 3.27, 11.23], [-5.2, 6.3, 11.65], [-5.21, 8.81, 11.96], [-7.88, 5.73, 12.44], [1.17, 2.52, 12.96], [-6.18, 5.04, 13.3], [2.87, 3.21, 13.82], [0.2, 1.26, 14.36], [0.2, 3.78, 14.52], [-7.16, 5.73, 15.05], [-6.18, 7.56, 15.57], [-8.86, 5.04, 15.91], [2.15, 3.21, 16.43], [-5.22, 6.3, 16.97], [-5.22, 8.82, 17.13], [-7.88, 5.73, 17.67], [1.17, 2.52, 18.18], [-6.18, 5.04, 18.53], [2.87, 3.21, 19.04], [0.19, 1.26, 19.55], [0.2, 3.78, 19.81], [-7.18, 5.77, 20.29], [-6.18, 7.55, 20.82], [-8.84, 5.04, 21.16], [2.28, 3.36, 21.83], [-5.15, 6.27, 22.08], [-5.13, 8.77, 22.46], [-7.84, 5.85, 22.97], [1.04, 2.42, 23.56], [-6.17, 5.06, 23.74], [2.45, 3.59, 24.55], [-0.09, 0.96, 24.65], [0.01, 3.82, 6.81], [2.46, 6.16, 6.99], [-3.81, 2.53, 7.74], [3.79, 4.99, 7.92], [-2.29, 3.43, 8.61], [0.08, 6.32, 8.86], [-4.91, 3.79, 9.4], [2.74, 5.88, 9.74], [-1.2, 2.52, 10.33], [1.18, 5.01, 10.66], [-2.84, 3.27, 11.23], [-0.18, 1.26, 11.65], [-0.19, 3.77, 11.96], [2.15, 5.73, 12.44], [-3.85, 2.52, 12.96], [3.85, 5.04, 13.3], [-2.15, 3.21, 13.82], [0.2, 6.3, 14.36], [-4.81, 3.78, 14.52], [2.87, 5.73, 15.05], [-1.17, 2.52, 15.57], [1.17, 5.04, 15.91], [-2.87, 3.21, 16.43], [-0.2, 1.26, 16.97], [-0.2, 3.78, 17.13], [2.15, 5.73, 17.67], [-3.85, 2.52, 18.18], [3.85, 5.04, 18.53], [-2.15, 3.21, 19.04], [0.2, 6.29, 19.56], [-4.81, 3.78, 19.77], [2.84, 5.75, 20.28], [-1.19, 2.51, 20.82], [1.17, 5.05, 21.17], [-2.85, 3.26, 21.68], [-0.17, 1.25, 22.1], [-0.17, 3.75, 22.49], [2.17, 5.9, 22.89], [-3.92, 2.55, 23.48], [3.67, 4.87, 23.58], [-2.4, 3.47, 24.4], [0.13, 6.31, 24.8], [2.22, 2.32, 36.49], [-0.1, 3.02, 36.48], [0.56, 0.65, 34.63], [2.22, 2.31, 32.64], [-0.11, 3.01, 32.64], [0.53, 0.63, 30.65], [2.17, 2.33, 28.69], [-0.16, 3.0, 28.66], [0.52, 0.68, 26.88], [-0.79, 5.34, 36.49], [-3.11, 6.04, 36.48], [-2.45, 3.67, 34.63], [-0.79, 5.34, 32.64], [-3.11, 6.03, 32.64], [-2.45, 3.67, 30.64], [-0.8, 5.34, 28.63], [-3.08, 6.06, 28.6], [-2.51, 3.65, 26.73], [-1.79, 1.31, 36.49], [0.91, 7.05, 36.48], [1.56, 4.68, 34.63], [-1.8, 1.31, 32.64], [0.9, 7.04, 32.64], [1.55, 4.67, 30.61], [-1.87, 1.28, 28.56], [0.86, 7.04, 28.64], [1.35, 4.66, 26.56], [-3.8, 8.36, 36.49], [3.91, 4.02, 36.48], [-5.46, 6.69, 34.63], [-3.8, 8.36, 32.64], [3.91, 4.02, 32.64], [-5.46, 6.71, 30.65], [-3.8, 8.36, 28.63], [3.85, 4.02, 28.61], [-5.47, 6.67, 26.89], [-4.8, 4.33, 36.49], [-7.12, 5.03, 36.48], [-1.45, 7.7, 34.63], [-4.81, 4.33, 32.64], [-7.13, 5.02, 32.64], [-1.45, 7.71, 30.62], [-4.79, 4.34, 28.7], [-7.13, 5.01, 28.69], [-1.38, 7.75, 26.52]], "largest_force_eV_per_A": 0.075}, "notes_on_the_results": {"warnings": ["HfO₂'s bare levels, and so the dipole, are those of its partly filled plane, and may be far from a real surface's. So may the line-up, where the crystals hardly bond."]}, "run_times": ["structure search with the learned potential PET-MAD and D3 (171 atoms): 272 s on 16 vCPUs (Intel Xeon).", "r²SCAN+rVV10 potentials and edges of a bulk crystal in our DFT code (12 atoms): 10 s on 16 vCPUs (Intel Xeon).", "HSE06 band edges of a bulk crystal in our DFT code (12 atoms): 11 s on 16 vCPUs (AMD EPYC).", "r²SCAN+rVV10 relaxation of a slab in our DFT code, 2 runs (126 to 171 atoms): 267 to 1,307 s each on 16 vCPUs (Intel Xeon).", "r²SCAN+rVV10 single point of a slab in our DFT code (171 atoms): 438 s on 60 vCPUs (AMD EPYC).", "r²SCAN+rVV10 single point of a slab in our DFT code (126 atoms): 421 s on 16 vCPUs (Intel Xeon).", "r²SCAN+rVV10 relaxation of a slab in our DFT code, 5 runs (45 to 171 atoms): 352 to 7,672 s each on 16 vCPUs (Intel Xeon).", "r²SCAN+rVV10 single point of a slab in our DFT code, 2 runs (45 atoms): 482 to 690 s each on 16 vCPUs (Intel Xeon).", "r²SCAN+rVV10 single point of a slab in our DFT code (171 atoms): 1,243 s on 60 vCPUs (AMD EPYC)."]}